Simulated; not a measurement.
{"material": "Pn-3m Ag₂O(100) on Pnma BaCl₂(100)", "family": "junctions of semiconductors and insulators", "design": {"substrate": "BaCl2", "film": "Ag2O", "fit": 1}, "method": "One abrupt interface between two stoichiometric slabs in vacuum, at 0 K, with the film strained to the substrate. Indices are on the axes of each space group's standard setting. Each crystal was relaxed beforehand in r²SCAN+rVV10 in VASP. The learned potential PET-MAD ranked its faces and endings, and with D3 chose the arrangement, and but for magnetic metals and some other magnets set the film's thinning and inner displacements and each slab's far face, which DFT holds as they are. r²SCAN+rVV10 in our DFT code (PAW, 480 eV, dipole correction) relaxed up to 6 Å on each side of the interface, and the same atoms of each slab alone, for up to three pairs of endings. The values are those of the pair with the highest work of separation less the cost of its two cuts, which is the potential's less what the bare slabs gain in DFT. Band edges are those of the unstrained bulk crystals in HSE06, plus any spin–orbit shift from r²SCAN in VASP, lined up by the atoms' potentials in each slab's middle, and followed to the interface along any field there.", "check_against_measurements": {"summary": "The valence offsets were compared with published measurements on 103 pairs, whatever face was measured, and the conduction offsets on 40, many of them derived from measured gaps. They were 0.91 and 0.93 eV off (root mean square). Half of the valence offsets were within 0.38 eV, but 19 missed by over 1 eV, and the worst by 3.9 eV. Sorted afterwards, those with a face that is said to be made neutral by a partly filled plane, or with a warning of a field, did no better than predicting no change, and those with a gap of over 6 eV were about 1.2 eV off. The work and the dipole are unchecked. About a fifth of the library was added after this comparison: most of its magnets, ordered alloys and semimetals, every crystal of over 24 atoms, and those with Pr, Nd or a noble gas.", "properties": {"valence offset": {"bar": "missed, with a mean error in a change of 0.92 eV, against a bar of 0.35 and 1.76 for predicting no change", "least_change_taken_as_resolved": "0.95 eV"}, "conduction offset": {"bar": "missed, with a mean error in a change of 0.70 eV, against a bar of 0.35 and 1.42 for predicting no change", "least_change_taken_as_resolved": "0.95 eV"}}}, "warnings": ["Nothing tests how far the two crystals would react in time, or whether this interface could be grown. Other faces, endings or oxygen contents can give very different values."], "caution": "Some of these results are doubtful; see the notes after them.", "substrate": {"formula": "BaCl2", "space_group": "Pnma", "lattice_lengths_A": [7.823, 4.708, 9.422], "face": "(100)", "cells_in_the_ending": 1, "outer_planes_before_relaxing": "Cl, Cl at 0.9 Å, Ba₂ at 1.7 Å, Cl at 2.6 Å", "on_the_relaxed_bare_face": "each element's outermost atom lies at a depth of 0.0 Å for Cl and 1.2 Å for Ba", "hse06_gap_eV": 6.25, "r2scan_rvv10_gap_without_spin_orbit_coupling_eV": 5.46, "spin_orbit_coupling_included": true, "bare_ionisation_energy_eV": 8.26, "bare_electron_affinity_eV": 2.01}, "film": {"formula": "Ag2O", "space_group": "Pn-3m", "lattice_lengths_A": [4.729, 4.729, 4.729], "face": "(100)", "cells_in_the_ending": 1, "outer_planes_before_relaxing": "Ag, O at 1.2 Å, Ag₂ at 2.4 Å (the cut goes through a plane of Ag₂, and leaves it partly filled, with Ag)", "on_the_relaxed_bare_face": "each element's outermost atom lies at a depth of 0.0 Å for Ag and 0.3 Å for O", "note": "The lattice lengths are the unstrained crystal's, and the bare levels the strained film's.", "hse06_gap_eV": 1.03, "r2scan_rvv10_gap_without_spin_orbit_coupling_eV": 0.24, "spin_orbit_coupling_included": true, "bare_ionisation_energy_eV": 5.29, "bare_electron_affinity_eV": 4.26}, "fit": "2 cells of Ag₂O(100) on 1 of BaCl₂(100), with [010] along [010], in 44.4 Å² and 90 atoms; the film is strained by −0.4% and −0.4% in the plane and +0.9% along its normal", "values": {"valence_offset_eV": 2.08, "conduction_offset_eV": -3.14, "work_of_separation_J_per_m2": 1.06, "shortest_distance_across_A": 2.44, "interface_dipole_eV": -0.89, "alignment": "straddling (type I), with the lower conduction edge in Ag₂O and the higher valence edge in Ag₂O"}, "standard_errors": {}, "definitions": {"valence_offset_eV": "The film's valence edge less the substrate's.", "conduction_offset_eV": "The film's conduction edge less the substrate's.", "work_of_separation_J_per_m2": "The energy to part the interface into two relaxed slabs, with the film still strained.", "shortest_distance_across_A": "The shortest distance between an atom of the substrate and one of the film.", "interface_dipole_eV": "How far joining raises the film's levels against the substrate's, from where a common vacuum level puts them."}, "search": ["the learned potential PET-MAD, with D3's dispersion, relaxed 32 placings, and has a work of separation of 1.06 J/m² for this one", "BaCl₂ ends, before relaxing and in one cell of its face, in Cl, Cl at 0.9 Å, Ba₂ at 1.7 Å, Cl at 2.6 Å", "Ag₂O ends, before relaxing and in one cell of its face, in Ag, O at 1.2 Å, Ag₂ at 2.4 Å (the cut goes through a plane of Ag₂, and leaves it partly filled, with Ag)"], "other_endings": [], "bonding": "shortest distance across 2.44 Å (Ag–Cl, the film's atom first); contacts within 1.17 times their covalent radii and 0.7 Å of both atoms' shortest: Ag–Cl 4.5 per nm² at 2.44–2.45 Å, O–Ba 4.5 per nm² at 2.68–2.76 Å", "structure": {"cell_A": [[4.708, 0.0, 0.0], [0.0, 9.422, 0.0], [0.0, 0.0, 56.0]], "symbols": "Cl Cl Ba Ba Cl Cl Cl Cl Ba Ba Cl Cl Cl Cl Ba Ba Cl Cl Cl Cl Ba Ba Cl Cl Cl Cl Ba Ba Cl Cl Ag O Ag Ag O Ag Ag O Ag Ag O Ag Ag O Ag Ag O Ag Ag O Ag Ag O Ag Ag O Ag Ag O Ag Ag O Ag Ag O Ag Ag O Ag Ag O Ag Ag O Ag Ag O Ag Ag O Ag Ag O Ag Ag O Ag Ag O Ag", "substrate_atoms": 30, "positions_from_the_learned_potential_A": [[1.18, 3.01, 7.23], [1.18, 8.67, 7.49], [1.18, 5.86, 8.73], [3.53, 1.21, 8.46], [3.53, 4.16, 9.53], [3.53, 7.83, 10.27], [1.18, 1.58, 10.82], [1.18, 5.38, 11.77], [1.18, 8.3, 12.56], [3.53, 3.59, 12.58], [3.53, 0.65, 13.4], [3.53, 6.33, 14.3], [1.18, 3.1, 14.76], [1.18, 8.77, 15.65], [1.18, 5.83, 16.47], [3.53, 1.12, 16.49], [3.53, 4.06, 17.31], [3.53, 7.81, 18.21], [1.18, 1.61, 18.67], [1.18, 5.36, 19.56], [1.18, 8.3, 20.39], [3.53, 3.59, 20.4], [3.55, 0.66, 21.22], [3.51, 6.36, 22.09], [1.13, 3.13, 22.61], [1.28, 8.87, 23.47], [1.05, 5.91, 24.39], [3.74, 1.17, 24.36], [3.45, 4.04, 25.03], [3.43, 7.66, 25.71], [4.32, 6.91, 48.77], [2.8, 8.42, 48.53], [1.87, 7.14, 47.24], [4.08, 9.36, 47.24], [0.75, 5.76, 46.15], [4.29, 6.93, 44.92], [1.92, 9.31, 44.92], [3.1, 8.11, 43.73], [1.92, 6.94, 42.53], [4.28, 9.29, 42.54], [0.75, 5.76, 41.34], [4.28, 6.94, 40.15], [1.92, 9.3, 40.15], [3.1, 8.11, 38.96], [1.92, 6.94, 37.76], [4.28, 9.29, 37.77], [0.75, 5.76, 36.57], [4.28, 6.94, 35.38], [1.92, 9.3, 35.38], [3.1, 8.11, 34.19], [1.92, 6.94, 32.99], [4.28, 9.29, 33.0], [0.75, 5.76, 31.8], [4.28, 6.95, 30.61], [1.91, 9.23, 30.67], [3.06, 8.09, 29.43], [1.79, 6.81, 28.37], [3.93, 0.11, 28.18], [0.69, 5.72, 27.04], [1.54, 8.97, 26.56], [4.32, 2.2, 48.77], [2.8, 3.71, 48.53], [1.87, 2.43, 47.24], [4.08, 4.65, 47.24], [0.75, 1.05, 46.15], [4.29, 2.22, 44.92], [1.92, 4.59, 44.92], [3.1, 3.4, 43.73], [1.92, 2.23, 42.53], [4.28, 4.58, 42.54], [0.75, 1.05, 41.34], [4.28, 2.22, 40.15], [1.92, 4.59, 40.15], [3.1, 3.4, 38.96], [1.92, 2.23, 37.76], [4.28, 4.58, 37.77], [0.75, 1.05, 36.57], [4.28, 2.22, 35.38], [1.92, 4.59, 35.38], [3.1, 3.4, 34.19], [1.92, 2.23, 32.99], [4.28, 4.58, 33.0], [0.75, 1.05, 31.8], [4.15, 2.13, 30.6], [1.88, 4.46, 30.63], [2.92, 3.21, 29.34], [1.46, 1.86, 28.4], [4.41, 4.64, 28.58], [0.23, 1.23, 26.73], [2.18, 4.13, 27.13]], "relaxed_positions_A": [[1.18, 3.01, 7.23], [1.18, 8.67, 7.49], [1.18, 5.86, 8.73], [3.53, 1.21, 8.46], [3.53, 4.16, 9.53], [3.53, 7.83, 10.27], [1.18, 1.58, 10.82], [1.18, 5.38, 11.77], [1.18, 8.3, 12.56], [3.53, 3.59, 12.58], [3.53, 0.65, 13.4], [3.53, 6.33, 14.3], [1.18, 3.1, 14.76], [1.18, 8.77, 15.65], [1.18, 5.83, 16.47], [3.53, 1.12, 16.49], [3.53, 4.06, 17.31], [3.53, 7.81, 18.21], [1.18, 1.61, 18.67], [1.18, 5.36, 19.56], [1.18, 8.3, 20.39], [3.53, 3.59, 20.4], [3.55, 0.66, 21.24], [3.52, 6.36, 22.11], [1.15, 3.12, 22.63], [1.28, 8.86, 23.47], [1.08, 5.92, 24.37], [3.74, 1.16, 24.35], [3.5, 4.03, 25.02], [3.44, 7.65, 25.72], [4.32, 6.9, 48.76], [2.79, 8.42, 48.53], [1.86, 7.14, 47.24], [4.07, 9.36, 47.24], [0.74, 5.76, 46.15], [4.29, 6.93, 44.92], [1.91, 9.3, 44.92], [3.09, 8.11, 43.73], [1.92, 6.94, 42.53], [4.27, 9.29, 42.53], [0.74, 5.76, 41.34], [4.27, 6.93, 40.15], [1.92, 9.29, 40.15], [3.09, 8.11, 38.96], [1.92, 6.94, 37.76], [4.27, 9.29, 37.76], [0.74, 5.76, 36.57], [4.27, 6.93, 35.38], [1.92, 9.29, 35.38], [3.09, 8.11, 34.19], [1.92, 6.94, 32.99], [4.27, 9.29, 32.99], [0.74, 5.76, 31.8], [4.26, 6.95, 30.62], [1.9, 9.25, 30.64], [3.06, 8.1, 29.43], [1.78, 6.8, 28.43], [3.94, 0.13, 28.21], [0.66, 5.72, 27.09], [1.54, 8.95, 26.57], [4.32, 2.19, 48.76], [2.79, 3.71, 48.53], [1.86, 2.43, 47.24], [4.07, 4.65, 47.24], [0.74, 1.05, 46.15], [4.29, 2.22, 44.92], [1.91, 4.59, 44.92], [3.09, 3.4, 43.73], [1.92, 2.23, 42.53], [4.27, 4.58, 42.53], [0.74, 1.05, 41.34], [4.27, 2.22, 40.15], [1.92, 4.58, 40.15], [3.09, 3.4, 38.96], [1.92, 2.23, 37.76], [4.27, 4.58, 37.76], [0.74, 1.05, 36.57], [4.27, 2.22, 35.38], [1.92, 4.58, 35.38], [3.09, 3.4, 34.19], [1.92, 2.23, 32.99], [4.27, 4.58, 32.99], [0.74, 1.05, 31.8], [4.16, 2.13, 30.61], [1.86, 4.46, 30.63], [2.91, 3.2, 29.36], [1.48, 1.89, 28.38], [4.35, 4.58, 28.52], [0.25, 1.24, 26.74], [2.12, 4.13, 27.02]], "largest_force_eV_per_A": 0.058}, "notes_on_the_results": {"warnings": ["Ag₂O's bare levels, and so the dipole, are those of its partly filled plane, and may be far from a real surface's. So may the line-up, where the crystals hardly bond.", "The joined cell has rearranged, moving an atom of Ag in Ag₂O by 1.3 Å, and another search could end elsewhere."]}, "run_times": ["structure search with the learned potential PET-MAD and D3 (90 atoms): 155 s on 16 vCPUs (AMD EPYC).", "r²SCAN+rVV10 potentials and edges of a bulk crystal in our DFT code, 2 runs (6 to 12 atoms): 4 s each on 16 vCPUs (AMD EPYC).", "HSE06 band edges of a bulk crystal in our DFT code, 2 runs (6 to 12 atoms): 6 to 7 s each on 16 vCPUs (AMD EPYC).", "r²SCAN+rVV10 relaxation of a slab in our DFT code, 3 runs (30 to 90 atoms): 18 to 109 s each on 16 vCPUs (AMD EPYC, Intel Xeon).", "r²SCAN+rVV10 single point of a slab in our DFT code, 3 runs (30 to 90 atoms): 14 to 85 s each on 16 vCPUs (AMD EPYC)."]}